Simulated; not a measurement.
{"property": "local vibrational modes of a defect", "host": "silicon", "formula": "Si", "defect": "N on a site of Si", "symbol": "N_Si", "charge": "-1", "space_group_of_the_host": "Fd-3m", "series": ["Local modes of an atom on a site of Si in silicon", "Local modes of N_Si in silicon, by charge", "Local modes of N_Si(-1) across hosts"], "method": "Every value is calculated by DFT, and not measured, in the plane-wave PAW program VASP 6.6.1, and is in the meta-GGA r²SCAN unless it's under another method's name. The cell has 216 sites, on the lattice of r²SCAN in our DFT code, with one mean-value k-point, a cutoff of 500 eV and the PAW files N_GW_new and Si. Its charge has a uniform background, and its forces no correction for that. Each run began with a rough one in PBEsol, from neutral atoms, whose mismatch in charge can set off a BRMIX warning there. The form and spin that it starts from were the lowest at this charge in HSE06, in a search of many sites, shapes and spins in our DFT code, on an earlier build, in which this charge is stable for some Fermi levels. That leaves out states whose carrier spreads into the host's bands. Such a search misses a lower form in about 4% of cases. r²SCAN relaxed that start, and moved the light atom (N#1) by ±0.02 Å along three axes. The other force constants began as the perfect supercell's in r²SCAN, with guessed springs for new bonds. Those that a local mode needs were then calculated, by further moves along it, until at least 95% of it lay along calculated moves. That analysis is by our own code. To compare methods, r²SCAN, the screened hybrid HSE06 and the GGAs PBEsol and RPBE were each set to relax the defect in a cell of 64 sites with one k-point, and to move it there along the highest of those modes, up to three (only the highest of a degenerate set), allowing for a small change in their shape. All keep that one lattice. Each method's own would change its values. There is no dispersion term, spin–orbit coupling, temperature or zero-point expansion of the lattice.", "lab_check": "For modes of heavier atoms, r²SCAN passed a check against 45 measured lines in semiconductors, with none in an oxide. It found no mode for one. Its harmonic values of the rest were 2.0% off on average and 9% at worst, and its changes between defects in one host were 8% off, with the right sign in 269 of the 270 that were over 3%. HSE06 was about 2% off, and PBEsol and RPBE 3 to 4% too low. Over both H and heavier atoms, 45 isotope shifts were 4.6% off. Most of the measured lines were read in abstracts, reviews and tables, and no mode in a gap of the host's bands was among them.", "known_error": "In four defects in silicon, a 2×2×2 k-mesh changed the local modes in this cell by at most 1.3%. But it changed the two of H beside Pt by 6% and 25%, and H beside Ag didn't converge on it, so a defect with a deep level and a soft bond can be much further off. Harder PAW files at 950 eV changed 115 defects' modes by 0.5% on average and 7% at most. Moving every atom changed three defects' by at most 0.2%. A mode near a band's edge can count as local in one cell and not in another, and one can be missed if it's weakly localised, above all in a gap, or if it lies mostly on a displaced neighbour. Under 1,000 cm⁻¹ HSE06's values, which come from its forces, are now and then rough. ", "definitions": "A local mode here lies outside the perfect crystal's phonon bands (over 1% above their top, or in a gap and 2.5% clear of them), and has at least 30% of its kinetic energy on the light atoms and their neighbours. The defect's other atoms may have modes of their own, which are given apart, and only where they were calculated and lie over 2% above the bands. The point group is that of the atoms within about 3 Å of the defect, to 0.05 Å. Modes that it makes degenerate are given as one, at their mean, since the cell's shape and its k-points can split them, and can lower the point group too. Wavenumbers are harmonic unless they're called anharmonic, and are for each element's commonest isotope. Whether a mode shows in infrared absorption or Raman scattering isn't calculated. A light atom's force constants and own wavenumbers are with every other atom held, along its three principal axes, and aren't lines of a spectrum. Its quartiles are those of the wavenumbers among which its kinetic energy along that axis is shared once all atoms move. Inside the host's bands these are rough, since they rest mostly on the perfect crystal's force constants, and are no sharp lines. A small v is a vacancy.", "structure_in_r²SCAN": {"shape": "One N lies 0.75 Å from a 4-fold site of Si, with 3 Si at 1.83 Å.", "point_group": "C3v", "atoms_Å": {"N#1": "0.000 0.000 0.000", "Si#2": "1.431 0.800 0.806", "Si#3": "-0.805 0.797 -1.432", "Si#4": "-0.798 -1.445 0.797"}, "largest_force_left_eV/Å": 0.004}, "electrons_in_r²SCAN": {"net_spin_μB": 0, "least_gap_within_one_spin_at_the_k_point_eV": 0.61, "energies_of_other_net_spins_above_it_unrelaxed_with_64_sites_and_one_k_point_eV": {"2 μB": 0.64}}, "top_of_the_host's_phonon_bands_in_r²SCAN": "519 cm⁻¹, from the force constants of a perfect cell of 216 sites.", "local_modes": [{"r²SCAN_wavenumber_cm⁻¹": 683, "degeneracy": 2, "split_in_this_cell_into_cm⁻¹": [688, 678], "lies": "32% above the host's phonon bands", "shares_of_its_kinetic_energy": {"N#1": 0.78, "Si#2": 0.07, "Si#3": 0.07, "Si#4": 0.07}, "isotopes_in_r²SCAN": [{"change": "¹⁵N in place of ¹⁴N at N#1", "wavenumber_cm⁻¹": 665, "shift_cm⁻¹": -17.9}], "by_method_with_64_sites_and_one_k_point_cm⁻¹": {"r²SCAN": 679, "HSE06": 703, "PBEsol": 676, "RPBE": 664}, "methods'_range_as_%_of_their_mean": 5.7}], "light_atoms_in_r²SCAN": [{"atom": "N#1", "neighbours_Å": {"Si#2": 1.826, "Si#3": 1.826, "Si#4": 1.833}, "principal_axes": [{"axis": "0.71 0.00 0.71", "force_constant_eV/Å²": 19.8, "own_wavenumber_cm⁻¹": 621, "quartiles_cm⁻¹": [690, 690, 690]}, {"axis": "-0.40 -0.82 0.40", "force_constant_eV/Å²": 19.2, "own_wavenumber_cm⁻¹": 611, "quartiles_cm⁻¹": [680, 680, 680]}, {"axis": "-0.58 0.57 0.58", "force_constant_eV/Å²": 4.13, "own_wavenumber_cm⁻¹": 283, "quartiles_cm⁻¹": [280, 280, 310]}]}], "bonds_by_method_with_64_sites_and_one_k_point_Å": {"mean from N#1 to Si#2, Si#3 and Si#4": {"r²SCAN": 1.838, "HSE06": 1.831, "PBEsol": 1.841, "RPBE": 1.851}}, "host_crystal": {"primitive_cell_Å": ["0.0000 2.7221 -2.7221", "-2.7221 -2.7221 0.0000", "0.0000 2.7221 2.7221"], "supercell_matrices": {"216 sites": [[-3, -6, -3], [-3, 0, 3], [-3, 0, -3]], "64 sites": [[-2, -4, -2], [-2, 0, 2], [-2, 0, -2]]}}, "run_times": ["r²SCAN relaxation, force constants and local modes, in VASP, in the main cell (216 atoms): 4,356 s on 32 vCPUs (AMD EPYC).", "r²SCAN relaxation and displacements, in VASP, in the small cell (64 atoms): 234 s on 16 vCPUs (AMD EPYC).", "HSE06 relaxation and displacements, in VASP, in the small cell (64 atoms): 323 s on 16 vCPUs (AMD EPYC).", "PBEsol relaxation and displacements, in VASP, in the small cell (64 atoms): 108 s on 16 vCPUs (Intel Xeon).", "RPBE relaxation and displacements, in VASP, in the small cell (64 atoms): 103 s on 16 vCPUs (AMD EPYC).", "r²SCAN single point at another spin, in VASP, in the small cell (64 atoms): 58 s on 16 vCPUs (AMD EPYC)."]}